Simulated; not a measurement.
{"material": "P4₂/mnm GeO₂(110) on Pnma CuSbS₂(001)", "family": "junctions of semiconductors and insulators", "design": {"substrate": "CuSbS2", "film": "GeO2", "fit": 1}, "method": "One abrupt interface between two stoichiometric slabs in vacuum, at 0 K, with the film strained to the substrate. Indices are on the axes of each space group's standard setting. Each crystal was relaxed beforehand in r²SCAN+rVV10 in VASP. The learned potential PET-MAD ranked its faces and endings, and with D3 chose the arrangement, and but for magnetic metals and some other magnets set the film's thinning and inner displacements and each slab's far face, which DFT holds as they are. r²SCAN+rVV10 in our DFT code (PAW, 480 eV, dipole correction) relaxed up to 6 Å on each side of the interface, and the same atoms of each slab alone, for up to three pairs of endings. The values are those of the pair with the highest work of separation less the cost of its two cuts, which is the potential's less what the bare slabs gain in DFT. Band edges are those of the unstrained bulk crystals in HSE06, plus any spin–orbit shift from r²SCAN in VASP, lined up by the atoms' potentials in each slab's middle, and followed to the interface along any field there.", "check_against_measurements": {"summary": "The valence offsets were compared with published measurements on 103 pairs, whatever face was measured, and the conduction offsets on 40, many of them derived from measured gaps. They were 0.91 and 0.93 eV off (root mean square). Half of the valence offsets were within 0.38 eV, but 19 missed by over 1 eV, and the worst by 3.9 eV. Sorted afterwards, those with a face that is said to be made neutral by a partly filled plane, or with a warning of a field, did no better than predicting no change, and those with a gap of over 6 eV were about 1.2 eV off. The work and the dipole are unchecked. About a fifth of the library was added after this comparison: most of its magnets, ordered alloys and semimetals, every crystal of over 24 atoms, and those with Pr, Nd or a noble gas.", "properties": {"valence offset": {"bar": "missed, with a mean error in a change of 0.92 eV, against a bar of 0.35 and 1.76 for predicting no change", "least_change_taken_as_resolved": "0.95 eV"}, "conduction offset": {"bar": "missed, with a mean error in a change of 0.70 eV, against a bar of 0.35 and 1.42 for predicting no change", "least_change_taken_as_resolved": "0.95 eV"}}}, "warnings": ["Nothing tests how far the two crystals would react in time, or whether this interface could be grown. Other faces, endings or oxygen contents can give very different values."], "caution": "Some of these results are doubtful; see the notes after them.", "substrate": {"formula": "CuSbS2", "space_group": "Pnma", "lattice_lengths_A": [6.042, 3.769, 14.415], "face": "(001)", "cells_in_the_ending": 1, "outer_planes_before_relaxing": "CuS, S at 1.2 Å, Sb at 1.7 Å", "on_the_relaxed_bare_face": "each element's outermost atom lies at a depth of 0.0 Å for S, 0.6 Å for Cu and 1.6 Å for Sb", "hse06_gap_eV": 1.64, "r2scan_rvv10_gap_without_spin_orbit_coupling_eV": 1.0, "spin_orbit_coupling_included": true, "bare_ionisation_energy_eV": 5.86, "bare_electron_affinity_eV": 4.22}, "film": {"formula": "GeO2", "space_group": "P4_2/mnm", "lattice_lengths_A": [4.4, 4.4, 2.875], "face": "(110)", "cells_in_the_ending": 1, "outer_planes_before_relaxing": "O, Ge₂O₂ at 1.2 Å, O at 2.4 Å", "on_the_relaxed_bare_face": "each element's outermost atom lies at a depth of 0.0 Å for O and 1.1 Å for Ge", "note": "The lattice lengths are the unstrained crystal's, and the bare levels the strained film's.", "hse06_gap_eV": 3.75, "r2scan_rvv10_gap_without_spin_orbit_coupling_eV": 2.51, "spin_orbit_coupling_included": true, "bare_ionisation_energy_eV": 9.56, "bare_electron_affinity_eV": 5.81}, "fit": "4 cells of GeO₂(110) on 3 of CuSbS₂(001), with [1-10] along [100], in 68.3 Å² and 240 atoms; the film is strained by −1.7% and −2.9% in the plane and +0.8% along its normal", "values": {"valence_offset_eV": -3.23, "conduction_offset_eV": -1.12, "work_of_separation_J_per_m2": 0.7, "shortest_distance_across_A": 2.03, "interface_dipole_eV": 0.46, "alignment": "staggered (type II), with the lower conduction edge in GeO₂ and the higher valence edge in CuSbS₂"}, "standard_errors": {"valence_offset_eV": 0.2, "conduction_offset_eV": 0.2, "interface_dipole_eV": 0.2}, "definitions": {"valence_offset_eV": "The film's valence edge less the substrate's.", "conduction_offset_eV": "The film's conduction edge less the substrate's.", "work_of_separation_J_per_m2": "The energy to part the interface into two relaxed slabs, with the film still strained.", "shortest_distance_across_A": "The shortest distance between an atom of the substrate and one of the film.", "interface_dipole_eV": "How far joining raises the film's levels against the substrate's, from where a common vacuum level puts them.", "standard_errors": "Rough allowances for tied endings, a field in a slab, charge in r²SCAN's bands or a semimetal's gap on the k-mesh. They aren't statistical, and leave out the method's own error."}, "search": ["the learned potential PET-MAD, with D3's dispersion, relaxed 32 placings of 2 pairs of endings, and has a work of separation of 0.73 J/m² for this one", "CuSbS₂ ends, before relaxing and in one cell of its face, in CuS, S at 1.2 Å, Sb at 1.7 Å", "GeO₂ ends, before relaxing and in one cell of its face, in O, Ge₂O₂ at 1.2 Å, O at 2.4 Å"], "other_endings": ["in the same DFT with CuSbS₂ ending in Sb, S at 0.5 Å, CuS at 1.6 Å, which ranks 0.32 J/m² behind: valence offset −3.64 eV, conduction offset −1.53 eV, dipole +0.81 eV and work of separation 0.37 J/m², with a bare ionisation energy of 5.10 eV for CuSbS₂ and O–Sb nearest across (its joined cell's furthest atom, of Ge, moved 0.19 Å; less sure, for charge in r²SCAN's own bands)"], "bonding": "shortest distance across 2.03 Å (O–Cu, the film's atom first); contacts within 1.17 times their covalent radii and 0.7 Å of both atoms' shortest: O–Cu 4.4 per nm² at 2.03–2.19 Å, Ge–S 1.5 per nm² at 2.62 Å", "structure": {"cell_A": [[0.0, 6.042, 0.0], [-11.306, 0.0, 0.0], [0.0, 0.0, 60.48]], "symbols": "S Cu S Sb Sb S Cu S S Cu S Sb Sb S Cu S S Cu S Sb Sb S Cu S S Cu S Sb Sb S Cu S S Cu S Sb Sb S Cu S S Cu S Sb Sb S Cu S S Cu S Sb Sb S Cu S S Cu S Sb Sb S Cu S S Cu S Sb Sb S Cu S S Cu S Sb Sb S Cu S S Cu S Sb Sb S Cu S S Cu S Sb Sb S Cu S O Ge Ge O O O O Ge Ge O O O O Ge Ge O O O O Ge Ge O O O O Ge Ge O O O O Ge Ge O O O O Ge Ge O O O O Ge Ge O O O O Ge Ge O O O O Ge Ge O O O O Ge Ge O O O O Ge Ge O O O O Ge Ge O O O O Ge Ge O O O O Ge Ge O O O O Ge Ge O O O O Ge Ge O O O O Ge Ge O O O O Ge Ge O O O O Ge Ge O O O O Ge Ge O O O O Ge Ge O O O O Ge Ge O O O O Ge Ge O O O", "substrate_atoms": 96, "positions_from_the_learned_potential_A": [[-6.6, 2.34, 6.82], [-6.59, 4.45, 7.48], [-4.71, 5.47, 7.91], [-4.71, 1.81, 8.46], [-6.6, 4.44, 10.44], [-6.6, 0.79, 10.9], [-4.71, 1.51, 11.97], [-4.71, 3.78, 12.05], [-4.71, 0.76, 14.12], [-4.71, 4.53, 14.21], [-6.6, 3.77, 15.29], [-6.6, 1.37, 15.77], [-4.71, 4.67, 17.61], [-4.71, 2.27, 18.09], [-6.6, 1.52, 19.17], [-6.6, 5.28, 19.26], [-6.6, 2.26, 21.33], [-6.6, 4.54, 21.41], [-4.71, 5.29, 22.5], [-4.71, 1.65, 22.98], [-6.6, 4.39, 24.81], [-6.6, 0.75, 25.3], [-4.71, 1.51, 26.38], [-4.71, 3.78, 26.47], [-4.71, 0.76, 28.53], [-4.71, 4.53, 28.62], [-6.59, 3.78, 29.67], [-6.6, 1.38, 30.19], [-4.71, 4.67, 32.07], [-4.71, 2.26, 32.51], [-6.7, 1.53, 33.53], [-6.65, 5.29, 33.66], [-2.83, 2.34, 6.82], [-2.82, 4.45, 7.48], [-0.94, 5.47, 7.91], [-0.94, 1.81, 8.46], [-2.83, 4.44, 10.44], [-2.83, 0.79, 10.9], [-0.94, 1.51, 11.97], [-0.94, 3.78, 12.05], [-0.94, 0.76, 14.12], [-0.94, 4.53, 14.21], [-2.83, 3.77, 15.29], [-2.83, 1.37, 15.77], [-0.94, 4.67, 17.61], [-0.94, 2.27, 18.09], [-2.83, 1.52, 19.17], [-2.83, 5.28, 19.26], [-2.83, 2.26, 21.33], [-2.83, 4.54, 21.41], [-0.94, 5.29, 22.5], [-0.94, 1.65, 22.98], [-2.83, 4.39, 24.81], [-2.83, 0.75, 25.3], [-0.94, 1.51, 26.38], [-0.94, 3.78, 26.47], [-0.94, 0.76, 28.53], [-0.94, 4.53, 28.62], [-2.83, 3.78, 29.67], [-2.82, 1.38, 30.19], [-0.92, 4.76, 32.01], [-0.91, 2.33, 32.38], [-2.72, 1.53, 33.53], [-2.77, 5.29, 33.66], [-10.37, 2.34, 6.82], [-10.36, 4.45, 7.48], [-8.48, 5.47, 7.91], [-8.48, 1.81, 8.46], [-10.37, 4.44, 10.44], [-10.36, 0.79, 10.9], [-8.48, 1.51, 11.97], [-8.48, 3.78, 12.05], [-8.48, 0.76, 14.12], [-8.48, 4.53, 14.21], [-10.36, 3.77, 15.29], [-10.36, 1.37, 15.77], [-8.48, 4.67, 17.61], [-8.48, 2.27, 18.09], [-10.36, 1.52, 19.17], [-10.36, 5.28, 19.26], [-10.36, 2.26, 21.33], [-10.36, 4.54, 21.41], [-8.48, 5.29, 22.5], [-8.48, 1.65, 22.98], [-10.36, 4.39, 24.81], [-10.36, 0.75, 25.3], [-8.48, 1.51, 26.38], [-8.48, 3.78, 26.47], [-8.48, 0.76, 28.53], [-8.48, 4.53, 28.62], [-10.36, 3.78, 29.62], [-10.36, 1.39, 30.2], [-8.49, 4.76, 32.01], [-8.51, 2.33, 32.38], [-10.36, 1.53, 33.47], [-10.36, 5.29, 33.69], [-4.71, 5.05, 53.66], [-4.71, 2.03, 52.23], [-6.12, 5.05, 52.58], [-6.12, 0.9, 52.54], [-6.12, 3.15, 52.55], [-4.71, 5.05, 51.2], [-4.71, 2.03, 50.44], [-4.71, 5.05, 49.32], [-6.12, 2.03, 49.19], [-6.12, 3.86, 49.25], [-6.12, 0.2, 49.25], [-4.71, 2.03, 48.02], [-4.71, 5.05, 47.34], [-4.71, 2.03, 46.11], [-6.12, 5.05, 46.11], [-6.12, 0.85, 46.11], [-6.12, 3.21, 46.11], [-4.71, 5.05, 44.89], [-4.71, 2.03, 44.21], [-4.71, 5.05, 42.98], [-6.12, 2.03, 42.98], [-6.12, 3.87, 42.98], [-6.12, 0.19, 42.98], [-4.71, 2.03, 41.75], [-4.71, 5.05, 41.07], [-4.71, 2.03, 39.84], [-6.13, 5.05, 39.92], [-6.13, 0.84, 39.83], [-6.13, 3.22, 39.83], [-4.71, 5.04, 38.68], [-4.71, 2.04, 37.95], [-4.71, 5.05, 36.91], [-6.1, 2.03, 36.62], [-6.11, 3.92, 36.59], [-6.11, 0.15, 36.62], [-4.71, 2.01, 35.49], [-7.54, 5.05, 53.66], [-7.54, 2.03, 52.23], [-8.95, 5.05, 52.58], [-8.95, 0.9, 52.54], [-8.95, 3.15, 52.55], [-7.53, 5.05, 51.2], [-7.54, 2.03, 50.44], [-7.54, 5.05, 49.32], [-8.95, 2.03, 49.19], [-8.95, 3.86, 49.25], [-8.95, 0.2, 49.25], [-7.54, 2.03, 48.02], [-7.54, 5.05, 47.34], [-7.54, 2.03, 46.11], [-8.95, 5.05, 46.11], [-8.95, 0.85, 46.11], [-8.95, 3.21, 46.11], [-7.54, 5.05, 44.89], [-7.54, 2.03, 44.21], [-7.54, 5.05, 42.98], [-8.95, 2.03, 42.98], [-8.95, 3.87, 42.98], [-8.95, 0.19, 42.98], [-7.54, 2.03, 41.75], [-7.54, 5.05, 41.07], [-7.54, 2.03, 39.83], [-8.95, 5.05, 39.9], [-8.95, 0.84, 39.82], [-8.95, 3.22, 39.82], [-7.54, 5.05, 38.65], [-7.54, 2.04, 37.9], [-7.53, 5.05, 36.86], [-8.93, 2.03, 36.56], [-8.93, 3.91, 36.53], [-8.94, 0.14, 36.53], [-7.49, 2.02, 35.43], [-10.36, 5.05, 53.66], [-10.36, 2.03, 52.23], [-0.47, 5.05, 52.58], [-0.47, 0.9, 52.54], [-0.47, 3.15, 52.55], [-10.36, 5.05, 51.2], [-10.36, 2.03, 50.44], [-10.36, 5.05, 49.32], [-0.47, 2.03, 49.19], [-0.47, 3.86, 49.25], [-0.47, 0.2, 49.25], [-10.36, 2.03, 48.02], [-10.36, 5.05, 47.34], [-10.36, 2.03, 46.11], [-0.47, 5.05, 46.11], [-0.47, 0.85, 46.11], [-0.47, 3.21, 46.11], [-10.36, 5.05, 44.89], [-10.36, 2.03, 44.21], [-10.36, 5.05, 42.98], [-0.47, 2.03, 42.98], [-0.47, 3.87, 42.98], [-0.47, 0.19, 42.98], [-10.36, 2.03, 41.75], [-10.36, 5.05, 41.07], [-10.36, 2.03, 39.81], [-0.46, 5.05, 39.9], [-0.47, 0.84, 39.82], [-0.46, 3.22, 39.82], [-10.36, 5.05, 38.62], [-10.36, 2.03, 37.87], [-10.36, 5.05, 36.81], [-0.48, 2.03, 36.56], [-0.48, 3.91, 36.53], [-0.48, 0.14, 36.53], [-10.36, 2.05, 35.42], [-1.88, 5.05, 53.66], [-1.88, 2.03, 52.23], [-3.3, 5.05, 52.58], [-3.3, 0.9, 52.54], [-3.3, 3.15, 52.55], [-1.88, 5.05, 51.2], [-1.88, 2.03, 50.44], [-1.88, 5.05, 49.32], [-3.3, 2.03, 49.19], [-3.3, 3.86, 49.25], [-3.3, 0.2, 49.25], [-1.88, 2.03, 48.02], [-1.88, 5.05, 47.34], [-1.88, 2.03, 46.11], [-3.3, 5.05, 46.11], [-3.3, 0.85, 46.11], [-3.3, 3.21, 46.11], [-1.88, 5.05, 44.89], [-1.88, 2.03, 44.21], [-1.88, 5.05, 42.98], [-3.3, 2.03, 42.98], [-3.3, 3.87, 42.98], [-3.3, 0.19, 42.98], [-1.88, 2.03, 41.75], [-1.88, 5.05, 41.07], [-1.88, 2.03, 39.83], [-3.29, 5.05, 39.92], [-3.29, 0.84, 39.83], [-3.29, 3.22, 39.84], [-1.88, 5.05, 38.65], [-1.88, 2.04, 37.9], [-1.89, 5.05, 36.86], [-3.31, 2.03, 36.62], [-3.31, 3.92, 36.59], [-3.31, 0.15, 36.62], [-1.93, 2.02, 35.43]], "relaxed_positions_A": [[-6.6, 2.34, 6.82], [-6.59, 4.45, 7.48], [-4.71, 5.47, 7.91], [-4.71, 1.81, 8.46], [-6.6, 4.44, 10.44], [-6.6, 0.79, 10.9], [-4.71, 1.51, 11.97], [-4.71, 3.78, 12.05], [-4.71, 0.76, 14.12], [-4.71, 4.53, 14.21], [-6.6, 3.77, 15.29], [-6.6, 1.37, 15.77], [-4.71, 4.67, 17.61], [-4.71, 2.27, 18.09], [-6.6, 1.52, 19.17], [-6.6, 5.28, 19.26], [-6.6, 2.26, 21.33], [-6.6, 4.54, 21.41], [-4.71, 5.29, 22.5], [-4.71, 1.65, 22.98], [-6.6, 4.39, 24.81], [-6.6, 0.75, 25.3], [-4.71, 1.51, 26.38], [-4.71, 3.78, 26.47], [-4.71, 0.76, 28.53], [-4.71, 4.53, 28.62], [-6.6, 3.79, 29.77], [-6.6, 1.35, 30.19], [-4.71, 4.56, 32.05], [-4.71, 2.17, 32.5], [-6.68, 1.39, 33.45], [-6.65, 5.19, 33.71], [-2.83, 2.34, 6.82], [-2.82, 4.45, 7.48], [-0.94, 5.47, 7.91], [-0.94, 1.81, 8.46], [-2.83, 4.44, 10.44], [-2.83, 0.79, 10.9], [-0.94, 1.51, 11.97], [-0.94, 3.78, 12.05], [-0.94, 0.76, 14.12], [-0.94, 4.53, 14.21], [-2.83, 3.77, 15.29], [-2.83, 1.37, 15.77], [-0.94, 4.67, 17.61], [-0.94, 2.27, 18.09], [-2.83, 1.52, 19.17], [-2.83, 5.28, 19.26], [-2.83, 2.26, 21.33], [-2.83, 4.54, 21.41], [-0.94, 5.29, 22.5], [-0.94, 1.65, 22.98], [-2.83, 4.39, 24.81], [-2.83, 0.75, 25.3], [-0.94, 1.51, 26.38], [-0.94, 3.78, 26.47], [-0.94, 0.76, 28.53], [-0.94, 4.53, 28.62], [-2.82, 3.79, 29.77], [-2.82, 1.35, 30.19], [-0.92, 4.61, 32.11], [-0.9, 2.2, 32.41], [-2.75, 1.39, 33.44], [-2.78, 5.19, 33.71], [-10.37, 2.34, 6.82], [-10.36, 4.45, 7.48], [-8.48, 5.47, 7.91], [-8.48, 1.81, 8.46], [-10.37, 4.44, 10.44], [-10.36, 0.79, 10.9], [-8.48, 1.51, 11.97], [-8.48, 3.78, 12.05], [-8.48, 0.76, 14.12], [-8.48, 4.53, 14.21], [-10.36, 3.77, 15.29], [-10.36, 1.37, 15.77], [-8.48, 4.67, 17.61], [-8.48, 2.27, 18.09], [-10.36, 1.52, 19.17], [-10.36, 5.28, 19.26], [-10.36, 2.26, 21.33], [-10.36, 4.54, 21.41], [-8.48, 5.29, 22.5], [-8.48, 1.65, 22.98], [-10.36, 4.39, 24.81], [-10.36, 0.75, 25.3], [-8.48, 1.51, 26.38], [-8.48, 3.78, 26.47], [-8.48, 0.76, 28.53], [-8.48, 4.53, 28.62], [-10.36, 3.76, 29.67], [-10.36, 1.37, 30.19], [-8.5, 4.62, 32.11], [-8.53, 2.2, 32.41], [-10.36, 1.37, 33.48], [-10.36, 5.2, 33.92], [-4.71, 5.06, 53.59], [-4.71, 2.03, 52.16], [-6.12, 5.05, 52.51], [-6.12, 0.91, 52.47], [-6.12, 3.16, 52.48], [-4.71, 5.05, 51.12], [-4.71, 2.03, 50.37], [-4.71, 5.05, 49.25], [-6.12, 2.03, 49.12], [-6.12, 3.86, 49.18], [-6.12, 0.2, 49.18], [-4.71, 2.03, 47.95], [-4.71, 5.06, 47.27], [-4.71, 2.03, 46.04], [-6.12, 5.06, 46.04], [-6.12, 0.85, 46.04], [-6.12, 3.21, 46.04], [-4.71, 5.06, 44.82], [-4.71, 2.03, 44.13], [-4.71, 5.06, 42.91], [-6.12, 2.03, 42.91], [-6.12, 3.88, 42.91], [-6.12, 0.19, 42.91], [-4.71, 2.03, 41.68], [-4.71, 5.06, 41.0], [-4.71, 2.04, 39.75], [-6.13, 5.06, 39.84], [-6.12, 0.85, 39.78], [-6.12, 3.22, 39.79], [-4.71, 5.06, 38.62], [-4.71, 2.04, 37.89], [-4.71, 5.06, 36.85], [-6.1, 2.04, 36.55], [-6.1, 3.91, 36.58], [-6.1, 0.16, 36.59], [-4.71, 2.02, 35.43], [-7.54, 5.06, 53.59], [-7.54, 2.03, 52.16], [-8.95, 5.05, 52.51], [-8.95, 0.91, 52.47], [-8.95, 3.16, 52.48], [-7.53, 5.05, 51.12], [-7.54, 2.03, 50.37], [-7.54, 5.05, 49.25], [-8.95, 2.03, 49.12], [-8.95, 3.86, 49.18], [-8.95, 0.2, 49.18], [-7.54, 2.03, 47.95], [-7.54, 5.06, 47.27], [-7.54, 2.03, 46.04], [-8.95, 5.06, 46.04], [-8.95, 0.85, 46.04], [-8.95, 3.21, 46.04], [-7.54, 5.06, 44.82], [-7.54, 2.03, 44.13], [-7.54, 5.06, 42.91], [-8.95, 2.03, 42.91], [-8.95, 3.88, 42.91], [-8.95, 0.19, 42.91], [-7.54, 2.03, 41.68], [-7.54, 5.06, 41.0], [-7.53, 2.03, 39.73], [-8.97, 5.06, 39.78], [-8.95, 0.85, 39.77], [-8.95, 3.22, 39.76], [-7.53, 5.05, 38.58], [-7.54, 2.05, 37.85], [-7.52, 5.06, 36.77], [-8.93, 2.04, 36.5], [-8.9, 3.91, 36.5], [-8.91, 0.17, 36.5], [-7.48, 2.03, 35.38], [-10.36, 5.06, 53.59], [-10.36, 2.03, 52.16], [-0.47, 5.05, 52.51], [-0.47, 0.91, 52.47], [-0.47, 3.16, 52.48], [-10.36, 5.05, 51.12], [-10.36, 2.03, 50.37], [-10.36, 5.05, 49.25], [-0.47, 2.03, 49.12], [-0.47, 3.86, 49.18], [-0.47, 0.2, 49.18], [-10.36, 2.03, 47.95], [-10.36, 5.06, 47.27], [-10.36, 2.03, 46.04], [-0.47, 5.06, 46.04], [-0.47, 0.85, 46.04], [-0.47, 3.21, 46.04], [-10.36, 5.06, 44.82], [-10.36, 2.03, 44.13], [-10.36, 5.06, 42.91], [-0.47, 2.03, 42.91], [-0.47, 3.88, 42.91], [-0.47, 0.19, 42.91], [-10.36, 2.03, 41.68], [-10.36, 5.06, 41.0], [-10.36, 2.03, 39.7], [-0.45, 5.06, 39.78], [-0.46, 0.85, 39.76], [-0.46, 3.22, 39.77], [-10.36, 5.05, 38.49], [-10.37, 2.04, 37.82], [-10.36, 5.05, 36.53], [-0.5, 2.04, 36.5], [-0.51, 3.91, 36.5], [-0.51, 0.17, 36.51], [-10.36, 2.06, 35.38], [-1.88, 5.06, 53.59], [-1.88, 2.03, 52.16], [-3.3, 5.05, 52.51], [-3.3, 0.91, 52.47], [-3.3, 3.16, 52.48], [-1.88, 5.05, 51.12], [-1.88, 2.03, 50.37], [-1.88, 5.05, 49.25], [-3.3, 2.03, 49.12], [-3.3, 3.86, 49.18], [-3.3, 0.2, 49.18], [-1.88, 2.03, 47.95], [-1.88, 5.06, 47.27], [-1.88, 2.03, 46.04], [-3.3, 5.06, 46.04], [-3.3, 0.85, 46.04], [-3.3, 3.21, 46.04], [-1.88, 5.06, 44.82], [-1.88, 2.03, 44.13], [-1.88, 5.06, 42.91], [-3.3, 2.03, 42.91], [-3.3, 3.88, 42.91], [-3.3, 0.19, 42.91], [-1.88, 2.03, 41.68], [-1.88, 5.06, 41.0], [-1.88, 2.04, 39.73], [-3.29, 5.06, 39.84], [-3.29, 0.85, 39.78], [-3.29, 3.22, 39.79], [-1.89, 5.06, 38.58], [-1.89, 2.03, 37.85], [-1.9, 5.06, 36.77], [-3.31, 2.04, 36.54], [-3.32, 3.91, 36.58], [-3.32, 0.16, 36.59], [-1.94, 2.03, 35.38]], "largest_force_eV_per_A": 0.133}, "notes_on_the_results": {"warnings": ["In r²SCAN's narrower gaps the two crystals' bands overlap, so charge that passes between them may make the offsets too small."]}, "run_times": ["structure search with the learned potential PET-MAD and D3 (240 atoms): 805 s on 16 vCPUs (AMD EPYC).", "r²SCAN+rVV10 potentials and edges of a bulk crystal in our DFT code, 2 runs (6 to 16 atoms): 4 to 7 s each on 16 vCPUs (AMD EPYC).", "HSE06 band edges of a bulk crystal in our DFT code, 2 runs (6 to 16 atoms): 5 to 11 s each on 16 vCPUs (AMD EPYC).", "r²SCAN+rVV10 relaxation of a slab in our DFT code, 5 runs (96 to 240 atoms): 109 to 3,274 s each on 16 vCPUs (AMD EPYC, Intel Xeon).", "r²SCAN+rVV10 single point of a slab in our DFT code, 5 runs (96 to 240 atoms): 91 to 557 s each on 16 vCPUs (Intel Xeon)."]}